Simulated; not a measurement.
{"reaction": "Ti(CH3)Cl3 + BCl3 → TiCl4 + BCl2CH3", "what": "Exchange of ligands in the gas: CH3 on Ti changes places with Cl on the B of BCl3.", "about": "One reaction of two uncharged molecules in the gas. The first is a precursor for atomic layer or chemical vapour deposition, a fragment of one or the product of its earlier exchanges, and the other a co-reactant, etchant, by-product or radical that it may meet. Such reactions run where doses overlap, and are only analogues of those on a surface. The reaction was listed by rule, so the same pair may react faster in another way, and its molecules may never have been made. Each is taken as a monomer, though some, such as BH3 and many of Al's, dimerise. Formulas show which atoms are joined, and no multiple bonds.", "method": {"program": "PySCF 2.15.1, in Gaussian basis sets with density fitting. Elements beyond Kr have scalar-relativistic core potentials, and lighter ones no relativity.", "search": "The learned potential OrbMol-v2 searched each molecule's shapes, conformers and spins. It sought the path from random guesses with the bonds half made, and by drawing the free molecules together, and followed each saddle down on both sides. Isomers of one complex are taken to interconvert freely.", "structures": "The lowest few forms of each molecule and the lowest path's saddles were relaxed in ωB97X-D3(BJ), in def2-TZVP with def2-SVP on C and H. So were that path's intermediates, and the reactants' complex and the deepest one where the potential binds them by over 34 kJ/mol, in one whole spin. That functional also gave the harmonic vibrations (by finite differences), the dipoles, the Mayer bond orders and the Hirshfeld charges, whose free atoms are spherical, spin-restricted Hartree–Fock ones.", "energies": "Single points on those structures in def2-TZVPD, with no counterpoise correction. ωB97M-V is the main method, and each molecule has the spin that is lowest in it. Open shells are unrestricted, and so is a singlet saddle, pair's complex or molecule with a partly filled d shell, where ωB97X-D3(BJ) finds that lower. Those states were tested for stability only in that functional, from which the others start. The d⁰ molecules of Cr, Ru and Os were tested too, unless a doubt says otherwise, but are taken as open shells only where all four functionals prefer that by 8 kJ/mol or more, since exact exchange favours it. Other singlet molecules are restricted and untested. r²SCAN has no exact exchange, and usually puts barriers too low. Spin–orbit coupling is left out, but for the levels of free O, OH and halogen atoms, which are from separate first-order PBE0 runs in our DFT code.", "CCSD(T)": "On restricted Hartree–Fock orbitals with a frozen core, in def2-TZVPP, plus MP2's change on going to def2-QZVPP. It isn't extrapolated to a complete basis. Transition metals' outer s and p shells, and the d shells of Ga to Br and In to I, are correlated in these valence bases with no counterpoise correction, which overbinds their saddles and complexes (by up to 26 kJ/mol, or 39%, in a few tests in MP2).", "thermal_terms": "Ideal gases at 1 bar, of rigid rotors with unscaled harmonic vibrations, each in one conformer. The entropy of modes under about 100 cm⁻¹ is damped by Grimme's formula. All the methods share these terms.", "rates": "Transition-state theory from the free reactants over each saddle, with Eckart's tunnelling. That is in series with their meeting, as hard spheres 5 Å across, and with the products' parting, by detailed balance with such a meeting (or for a single product, with its falling apart at kT/h). They're forward rates, in the limit of high pressure, with any complex in a steady state. An error of 10 kJ/mol changes one eightfold at 300 °C. The shared entropies' error can be tenfold too, and isn't in the spread."}, "known_errors": ["Against measurements on small molecules, ωB97M-V missed three of our five marks. Its reaction enthalpies are off by 7 kJ/mol on average (8%) in 27 cases with no transition metal, which passed, and by 20 (24%) in 14 with one, which missed. Its 16 rates of abstraction are off threefold on average, which passed. Its 12 other rates are off twentyfold, and their changes between like cases by 106%, which missed. The worst are its only two of transition metals: Ti(NMe2)4 with NH3 is ten million times too slow, for no known reason, and Fe(CO)4 with H2, which changes spin, 20,000 times too fast. Its 20 activation energies are off by 7 kJ/mol (42%), which missed. In that order CCSD(T), which lacks that Ti case, is off by 6%, 16%, elevenfold, eightfold and 21%. Four more cases have no calculated rate. Nearly all the rates are of silanes and germanes, and none is of Mo, W, Ru, Rh or Ir, nor of an exchange between centres, a silylation, an addition to an oxo or a transfer of O.", "In 47 random cases with a rate, most of them small, a separate search from other random starts gave one over ten times higher in 1 (2%), by 300,000 times, and over ten times lower in 2.", "DFT refines only the potential's lowest saddle for a stage, unless that fails. "], "molecules": {"Ti(CH3)Cl3": {"spin": "singlet", "reacting_bonds": ["Ti–C 2.01 Å, order 1.20"], "dipole_D": 1.74, "symmetry_number": 3}, "BCl3": {"spin": "singlet", "reacting_bonds": ["B–Cl 1.74 Å, order 1.33"], "charges_e": ["B +0.16"], "dipole_D": 0.0, "symmetry_number": 6}, "TiCl4": {"spin": "singlet", "reacting_bonds": ["Ti–Cl 2.16 Å, order 1.20"], "dipole_D": 0.0, "symmetry_number": 12}, "BCl2CH3": {"spin": "singlet", "reacting_bonds": ["B–C 1.56 Å, order 1.21"], "charges_e": ["B +0.18"], "dipole_D": 1.52, "symmetry_number": 2}}, "reaction_enthalpy_at_298_K_kJ_mol": {"ωB97M-V": -88.2, "PW6B95-D3(BJ)": -95.7, "PBE0-D3(BJ)": -96.4, "r²SCAN-D4": -103.1, "CCSD(T)": -96.8, "range": "14.9 kJ/mol, 16% of their mean size", "signs": "agree"}, "of_which_zero_point_kJ_mol": 5.2, "reaction_entropy_at_298_K_J_mol_K": -3.3, "ωB97M-V_reaction_free_energy_at_1_bar_kJ_mol": {"100 °C": -86.6, "200 °C": -85.6, "300 °C": -84.4, "400 °C": -83.1}, "paths": [{"whole_spin": "singlet", "tries": 192, "path": "The lowest found. A lower one may exist.", "stages": [{"saddle_between": "the reactants' complex and the products' complex, by descents in DFT", "imaginary_mode_cm-1": "247i", "enthalpy_over_the_free_reactants_at_298_K_kJ_mol": {"ωB97M-V": 76.2, "PW6B95-D3(BJ)": 63.2, "PBE0-D3(BJ)": 69.2, "r²SCAN-D4": 69.7, "CCSD(T)": 73.6, "range": "13.0 kJ/mol, 18% of their mean size", "signs": "agree"}, "of_which_zero_point_kJ_mol": 4.8, "entropy_at_298_K_J_mol_K": -183.2, "parting": ["Ti–C 2.14 Å, order 0.98", "B–Cl 1.77 Å, order 1.20"], "forming": ["Ti–Cl 2.80 Å, order 0.25", "B–C 2.43 Å, order 0.19"], "other_bonds_between_the_two": ["Ti–Cl 2.81 Å, order 0.25"], "charge_on_the_first_reactants_atoms_e": -0.21, "structure_Å": "Ti 0.00 0.00 0.00; C -1.02 -0.15 -1.88; H -1.47 0.83 -1.64; H -1.86 -0.85 -2.00; H -0.47 -0.03 -2.82; Cl 0.89 1.93 -0.44; Cl -1.81 0.33 1.16; Cl 1.39 -0.80 1.54; Cl -0.50 -2.75 -0.26; B 0.26 -2.21 -1.77; Cl 1.82 -1.38 -1.64; Cl -0.23 -2.90 -3.28"}]}], "rates": {"°C": [100, 200, 300, 400], "log10_rate_constant_cm3_per_molecule_and_s": {"ωB97M-V": [-26.7, -24.3, -22.8, -21.6], "PW6B95-D3(BJ)": [-24.9, -22.9, -21.6, -20.6], "PBE0-D3(BJ)": [-25.7, -23.6, -22.1, -21.1], "r²SCAN-D4": [-25.8, -23.6, -22.2, -21.1], "CCSD(T)": [-26.3, -24.1, -22.5, -21.4], "range": [1.8, 1.4, 1.2, 1.0]}, "ωB97M-V_log10_chance_per_collision": [-17.1, -14.8, -13.3, -12.2], "ωB97M-V_limited_at_300_°C_by": "a saddle", "ωB97M-V_tunnelling_factor_at_the_highest_saddle": [1.0, 1.0, 1.0, 1.0]}, "run_times": ["search over shapes, conformers and spins, with the learned potential OrbMol-v2, 4 runs (4 to 8 atoms): 11 to 20 s each on 4 vCPUs (AMD EPYC, Intel Xeon).", "ωB97X-D3(BJ) relaxations and vibrations, and single points in four functionals, in PySCF, 2 runs (5 to 8 atoms): 186 to 237 s each on 8 vCPUs (AMD EPYC).", "ωB97X-D3(BJ) relaxations and vibrations, and single points in four functionals, in PySCF, 2 runs (4 to 7 atoms): 66 to 125 s each on 4 vCPUs (AMD EPYC).", "search for a reaction's path, with the learned potential OrbMol-v2, 2 runs (12 atoms): 233 to 441 s each on 16 vCPUs (AMD EPYC).", "ωB97X-D3(BJ) saddle search and vibrations, and single points in four functionals, in PySCF (12 atoms): 2,636 s on 16 vCPUs (Intel Xeon).", "CCSD(T) in a triple-zeta basis, and MP2 in that and a quadruple-zeta one, in PySCF (12 atoms): 5,435 s on 32 vCPUs (AMD EPYC).", "CCSD(T) in a triple-zeta basis, and MP2 in that and a quadruple-zeta one, in PySCF, 3 runs (5 to 8 atoms): 103 to 796 s each on 8 vCPUs (AMD EPYC).", "CCSD(T) in a triple-zeta basis, and MP2 in that and a quadruple-zeta one, in PySCF (4 atoms): 63 s on 4 vCPUs (AMD EPYC)."]}